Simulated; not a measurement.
{"series": "The slip by 1/6[1 1 -2] on (1 1 1), in the glide set in zinc-blende ZnS, by biaxial strain", "what_changes": "the biaxial strain", "about": "These values are gathered from the members' own records, and the series may have further members that aren't given here. A pair of members is compared in the methods that have both. The methods disagree on it if two put it in opposite orders, each by more than any stated margin, and it's otherwise too close to tell if one is within that margin. Signs are counted likewise. A percentage is null where the mean size is within the margin. Agreement between methods doesn't show that they're right.", "quantities": [{"quantity": "the highest energy on the straight path, in mJ/m²", "methods_and_checks": [{"for": ["−2% of biaxial strain", "+2% of biaxial strain"], "about": "r²SCAN relaxed a member in the DFT code, with plane waves and PAW, and any other functional is a single point on that structure, scaled to its own volume but for HSE06 and TASK. The strain lies in the fault's plane, and the crystal is free along the normal. The energy of slip hasn't been checked against measurements. The effect of strain or of carriers hasn't been checked against measurements."}, {"for": ["none"], "about": "r²SCAN relaxed a member in the DFT code, with plane waves and PAW, and any other functional is a single point on that structure, scaled to its own volume but for HSE06 and TASK. The energy of slip hasn't been checked against measurements."}], "members": [{"member": "−2% of biaxial strain", "r2SCAN": 848.0, "HSE06": 841.0, "PBEsol": 875.0, "LDA": 955.0}, {"member": "none", "r2SCAN": 775.0, "HSE06": 769.0, "PBEsol": 805.0, "LDA": 885.0}, {"member": "+2% of biaxial strain", "r2SCAN": 693.0, "HSE06": 688.0, "PBEsol": 727.0, "LDA": 804.0}], "agreement": {"margin": 5.0, "all methods": {"on_each_member's_sign": {"agree": 3, "disagree": 0}, "on_each_pair's_order": {"agree": 3, "disagree": 0}}, "HSE06 against r2SCAN": {"on_each_member's_sign": {"agree": 3, "disagree": 0}, "on_each_pair's_order": {"agree": 3, "disagree": 0}, "mean_difference": -6.0, "mean_absolute_difference_as_percent_of_the_mean_size": 0.8, "mean_absolute_difference_in_changes_between_members_as_percent_of_their_mean_size": 1.3}, "PBEsol against r2SCAN": {"on_each_member's_sign": {"agree": 3, "disagree": 0}, "on_each_pair's_order": {"agree": 3, "disagree": 0}, "mean_difference": 30.3, "mean_absolute_difference_as_percent_of_the_mean_size": 3.9, "mean_absolute_difference_in_changes_between_members_as_percent_of_their_mean_size": 4.5}, "LDA against r2SCAN": {"on_each_member's_sign": {"agree": 3, "disagree": 0}, "on_each_pair's_order": {"agree": 3, "disagree": 0}, "mean_difference": 109.0, "mean_absolute_difference_as_percent_of_the_mean_size": 14.2, "mean_absolute_difference_in_changes_between_members_as_percent_of_their_mean_size": 2.6}}}]}